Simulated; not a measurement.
{"series": "Selective deposition: each precursor on a layer of APTES [(3-aminopropyl)triethoxysilane] on bare W(110)", "what_changes": "the precursor", "about": "These values are gathered from the members' own records, and the series may have further members that aren't given here. A pair of members is compared in the methods that have both. The methods disagree on it if two put it in opposite orders, each by more than any stated margin, and it's otherwise too close to tell if one is within that margin. Signs are counted likewise. A percentage is null where the mean size is within the margin. Agreement between methods doesn't show that they're right.", "quantities": [{"quantity": "the whole precursor's adsorption energy on the full layer, in eV", "methods_and_checks": ["Plane-wave PAW DFT on slabs in the DFT code. Learned potentials proposed the structures, r²SCAN+rVV10 converged them, and any other method is a single point on those. Energies have no zero-point terms. Each member has the fastest of its searched reactions, by transition-state theory at 250 °C and 10 Pa, so the sort can change along the series. A product can fall back until its by-product leaves, or until a further step uses it up, which is assumed to take a second. An H atom that splits off an arriving molecule on a metal is assumed not to return. The layer is one packing in a small periodic cell, on an ideal slab, and a missing molecule repeats in every cell. A real layer has a range of gaps, and boundaries and dirt, and can spread aside to make room. A co-reactant can also change it, as by hydrolysing a silane's remaining ligands. So these numbers don't say whether a real film grows. No barrier in a layer has been checked against a measurement. Forty cases on layers were searched again, from another seed and with twice the effort. In r²SCAN+rVV10, 76 bound states moved by 0.06 eV on average (5% of the binding), and three were lower by 0.2 to 0.9 eV. 126 reactions' tops moved by 0.15 eV (13% of their mean distance from the gas's level): 12 were lower by 0.2 to 1.3 eV, and 14 higher by 0.2 to 1.0. So the fastest rate at 250 °C moved over a hundredfold on 17 of 75 faces. Both searches share their potentials and their rules for sites, and can miss the same path. These are calculated steps on ideal slabs, and no forecast of whether or where a film grows, even where the methods agree. A rule that we built on such steps called 22 of 50 published cases of selective deposition rightly (44%), where always saying “no selectivity” gets 25."], "members": [{"member": "Hf(NMe₂)₄ [tetrakis(dimethylamido)hafnium]", "r²SCAN+rVV10": -0.71, "rev-vdW-DF2": -0.62, "optB88-vdW": -0.91}, {"member": "HfCl₄ [hafnium tetrachloride]", "r²SCAN+rVV10": -0.5, "rev-vdW-DF2": -0.45, "optB88-vdW": -0.64}, {"member": "MoCl₅ [molybdenum pentachloride]", "note": "It's held by a transfer of charge, with no bond, and so this depends on its coverage.", "r²SCAN+rVV10": -2.74, "rev-vdW-DF2": -2.22, "optB88-vdW": -2.5}], "agreement": {"margin": 0.1, "all methods": {"on_each_member's_sign": {"agree": 3, "disagree": 0}, "on_each_pair's_order": {"agree": 3, "disagree": 0}}, "rev-vdW-DF2 against r²SCAN+rVV10": {"on_each_member's_sign": {"agree": 3, "disagree": 0}, "on_each_pair's_order": {"agree": 3, "disagree": 0}, "mean_difference": 0.22, "mean_absolute_difference_as_percent_of_the_mean_size": 16.7, "mean_absolute_difference_in_changes_between_members_as_percent_of_their_mean_size": 21.0}, "optB88-vdW against r²SCAN+rVV10": {"on_each_member's_sign": {"agree": 3, "disagree": 0}, "on_each_pair's_order": {"agree": 3, "disagree": 0}, "mean_difference": -0.0333, "mean_absolute_difference_as_percent_of_the_mean_size": 14.7, "mean_absolute_difference_in_changes_between_members_as_percent_of_their_mean_size": 19.6}}}, {"quantity": "the energy of the fastest reaction's top on the full layer, from the reactants, in eV", "methods_and_checks": ["Plane-wave PAW DFT on slabs in the DFT code. Learned potentials proposed the structures, r²SCAN+rVV10 converged them, and any other method is a single point on those. Energies have no zero-point terms. Each member has the fastest of its searched reactions, by transition-state theory at 250 °C and 10 Pa, so the sort can change along the series. A product can fall back until its by-product leaves, or until a further step uses it up, which is assumed to take a second. An H atom that splits off an arriving molecule on a metal is assumed not to return. The layer is one packing in a small periodic cell, on an ideal slab, and a missing molecule repeats in every cell. A real layer has a range of gaps, and boundaries and dirt, and can spread aside to make room. A co-reactant can also change it, as by hydrolysing a silane's remaining ligands. So these numbers don't say whether a real film grows. No barrier in a layer has been checked against a measurement. Forty cases on layers were searched again, from another seed and with twice the effort. In r²SCAN+rVV10, 76 bound states moved by 0.06 eV on average (5% of the binding), and three were lower by 0.2 to 0.9 eV. 126 reactions' tops moved by 0.15 eV (13% of their mean distance from the gas's level): 12 were lower by 0.2 to 1.3 eV, and 14 higher by 0.2 to 1.0. So the fastest rate at 250 °C moved over a hundredfold on 17 of 75 faces. Both searches share their potentials and their rules for sites, and can miss the same path. These are calculated steps on ideal slabs, and no forecast of whether or where a film grows, even where the methods agree. A rule that we built on such steps called 22 of 50 published cases of selective deposition rightly (44%), where always saying “no selectivity” gets 25."], "members": [{"member": "Hf(NMe₂)₄ [tetrakis(dimethylamido)hafnium]", "note": "[C₇H₁₇NO₂Si]H* + Hf(NMe₂)₄ → [C₇H₁₇NO₂Si]Hf(NMe₂)₃* + HNMe₂, where the inhibitor's group is in square brackets.", "r²SCAN+rVV10": 0.15, "rev-vdW-DF2": 0.27, "optB88-vdW": -0.06}, {"member": "HfCl₄ [hafnium tetrachloride]", "note": "HfCl₄ → HfCl₃* + Cl*. Its top is a constrained structure, and no saddle. Somewhere on its path inhibitors have moved across the face, with no barrier calculated for that.", "r²SCAN+rVV10": -0.14, "rev-vdW-DF2": 0.18, "optB88-vdW": 0.08}, {"member": "MoCl₅ [molybdenum pentachloride]", "note": "MoCl₅ → MoCl₄* + Cl*, where the product has changes beyond this equation (1 more Cl parted from the Mo). Its top is a constrained structure, and no saddle. Somewhere on its path other bonds changed too, or an inhibitor was pushed up.", "r²SCAN+rVV10": -4.65, "rev-vdW-DF2": -4.11, "optB88-vdW": -4.12}], "agreement": {"margin": 0.1, "all methods": {"on_each_member's_sign": {"agree": 1, "disagree": 1, "too_close_to_tell": 1}, "on_each_pair's_order": {"agree": 2, "disagree": 1}}, "rev-vdW-DF2 against r²SCAN+rVV10": {"on_each_member's_sign": {"agree": 2, "disagree": 1}, "on_each_pair's_order": {"agree": 2, "disagree": 0, "too_close_to_tell": 1}, "mean_difference": 0.327, "mean_absolute_difference_as_percent_of_the_mean_size": 19.8, "mean_absolute_difference_in_changes_between_members_as_percent_of_their_mean_size": 8.8}, "optB88-vdW against r²SCAN+rVV10": {"on_each_member's_sign": {"agree": 1, "disagree": 0, "too_close_to_tell": 2}, "on_each_pair's_order": {"agree": 2, "disagree": 1}, "mean_difference": 0.18, "mean_absolute_difference_as_percent_of_the_mean_size": 19.4, "mean_absolute_difference_in_changes_between_members_as_percent_of_their_mean_size": 15.4}}}, {"quantity": "the whole precursor's adsorption energy on the layer with one molecule missing, in eV", "methods_and_checks": ["Plane-wave PAW DFT on slabs in the DFT code. Learned potentials proposed the structures, r²SCAN+rVV10 converged them, and any other method is a single point on those. Energies have no zero-point terms. Each member has the fastest of its searched reactions, by transition-state theory at 250 °C and 10 Pa, so the sort can change along the series. A product can fall back until its by-product leaves, or until a further step uses it up, which is assumed to take a second. An H atom that splits off an arriving molecule on a metal is assumed not to return. The layer is one packing in a small periodic cell, on an ideal slab, and a missing molecule repeats in every cell. A real layer has a range of gaps, and boundaries and dirt, and can spread aside to make room. A co-reactant can also change it, as by hydrolysing a silane's remaining ligands. So these numbers don't say whether a real film grows. No barrier in a layer has been checked against a measurement. Forty cases on layers were searched again, from another seed and with twice the effort. In r²SCAN+rVV10, 76 bound states moved by 0.06 eV on average (5% of the binding), and three were lower by 0.2 to 0.9 eV. 126 reactions' tops moved by 0.15 eV (13% of their mean distance from the gas's level): 12 were lower by 0.2 to 1.3 eV, and 14 higher by 0.2 to 1.0. So the fastest rate at 250 °C moved over a hundredfold on 17 of 75 faces. Both searches share their potentials and their rules for sites, and can miss the same path. These are calculated steps on ideal slabs, and no forecast of whether or where a film grows, even where the methods agree. A rule that we built on such steps called 22 of 50 published cases of selective deposition rightly (44%), where always saying “no selectivity” gets 25."], "members": [{"member": "Hf(NMe₂)₄ [tetrakis(dimethylamido)hafnium]", "r²SCAN+rVV10": -2.53, "rev-vdW-DF2": -2.02, "optB88-vdW": -2.18}, {"member": "HfCl₄ [hafnium tetrachloride]", "r²SCAN+rVV10": -3.29, "rev-vdW-DF2": -2.94, "optB88-vdW": -2.98}, {"member": "MoCl₅ [molybdenum pentachloride]", "r²SCAN+rVV10": -7.13, "rev-vdW-DF2": -6.55, "optB88-vdW": -6.51}], "agreement": {"margin": 0.1, "all methods": {"on_each_member's_sign": {"agree": 3, "disagree": 0}, "on_each_pair's_order": {"agree": 3, "disagree": 0}}, "rev-vdW-DF2 against r²SCAN+rVV10": {"on_each_member's_sign": {"agree": 3, "disagree": 0}, "on_each_pair's_order": {"agree": 3, "disagree": 0}, "mean_difference": 0.48, "mean_absolute_difference_as_percent_of_the_mean_size": 11.1, "mean_absolute_difference_in_changes_between_members_as_percent_of_their_mean_size": 5.0}, "optB88-vdW against r²SCAN+rVV10": {"on_each_member's_sign": {"agree": 3, "disagree": 0}, "on_each_pair's_order": {"agree": 3, "disagree": 0}, "mean_difference": 0.427, "mean_absolute_difference_as_percent_of_the_mean_size": 9.9, "mean_absolute_difference_in_changes_between_members_as_percent_of_their_mean_size": 6.7}}}, {"quantity": "the energy of the fastest reaction's top on the layer with one molecule missing, from the reactants, in eV", "methods_and_checks": ["Plane-wave PAW DFT on slabs in the DFT code. Learned potentials proposed the structures, r²SCAN+rVV10 converged them, and any other method is a single point on those. Energies have no zero-point terms. Each member has the fastest of its searched reactions, by transition-state theory at 250 °C and 10 Pa, so the sort can change along the series. A product can fall back until its by-product leaves, or until a further step uses it up, which is assumed to take a second. An H atom that splits off an arriving molecule on a metal is assumed not to return. The layer is one packing in a small periodic cell, on an ideal slab, and a missing molecule repeats in every cell. A real layer has a range of gaps, and boundaries and dirt, and can spread aside to make room. A co-reactant can also change it, as by hydrolysing a silane's remaining ligands. So these numbers don't say whether a real film grows. No barrier in a layer has been checked against a measurement. Forty cases on layers were searched again, from another seed and with twice the effort. In r²SCAN+rVV10, 76 bound states moved by 0.06 eV on average (5% of the binding), and three were lower by 0.2 to 0.9 eV. 126 reactions' tops moved by 0.15 eV (13% of their mean distance from the gas's level): 12 were lower by 0.2 to 1.3 eV, and 14 higher by 0.2 to 1.0. So the fastest rate at 250 °C moved over a hundredfold on 17 of 75 faces. Both searches share their potentials and their rules for sites, and can miss the same path. These are calculated steps on ideal slabs, and no forecast of whether or where a film grows, even where the methods agree. A rule that we built on such steps called 22 of 50 published cases of selective deposition rightly (44%), where always saying “no selectivity” gets 25."], "members": [{"member": "Hf(NMe₂)₄ [tetrakis(dimethylamido)hafnium]", "note": "Hf(NMe₂)₄ → C₈H₂₃HfN₄* + H*, by C–H scission.", "r²SCAN+rVV10": -1.95, "rev-vdW-DF2": -1.44, "optB88-vdW": -1.52}, {"member": "HfCl₄ [hafnium tetrachloride]", "note": "HfCl₄ → HfCl₃* + Cl*.", "r²SCAN+rVV10": -3.12, "rev-vdW-DF2": -2.76, "optB88-vdW": -2.79}, {"member": "MoCl₅ [molybdenum pentachloride]", "note": "MoCl₅ → its products* (Mo–Cl parted). It's taken to have no barrier, which DFT didn't test. Somewhere on its path inhibitors have moved across the face, with no barrier calculated for that."}], "agreement": {"margin": 0.1, "all methods": {"on_each_member's_sign": {"agree": 2, "disagree": 0}, "on_each_pair's_order": {"agree": 1, "disagree": 0}}, "rev-vdW-DF2 against r²SCAN+rVV10": {"on_each_member's_sign": {"agree": 2, "disagree": 0}, "on_each_pair's_order": {"agree": 1, "disagree": 0}, "mean_difference": 0.435, "mean_absolute_difference_as_percent_of_the_mean_size": 17.2, "mean_absolute_difference_in_changes_between_members_as_percent_of_their_mean_size": 12.8}, "optB88-vdW against r²SCAN+rVV10": {"on_each_member's_sign": {"agree": 2, "disagree": 0}, "on_each_pair's_order": {"agree": 1, "disagree": 0}, "mean_difference": 0.38, "mean_absolute_difference_as_percent_of_the_mean_size": 15.0, "mean_absolute_difference_in_changes_between_members_as_percent_of_their_mean_size": 8.5}}}]}